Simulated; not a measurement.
{"material": "amorphous Ge₃₂As₁₀Te₅₈", "family": "chalcogenide glasses", "design": {"Ge": 32, "As": 10, "Sb": 0, "Si": 0, "Ga": 0, "chalcogens": {"Te": 100}}, "nominal_atomic_percent": {"Ge": 32, "As": 10, "Te": 58.0}, "method": "One small cell of this glass, which a learned potential quenched from the melt. r²SCAN-D3 in the DFT code relaxed the atoms without spin, in a cell whose volume the potential had set, and HSE06 was run on the result. A gap lies between a cell's highest filled and lowest empty levels at Γ. The gap without tail states leaves about four orbitals per hundred atoms out of each band. The formation energy is from the elements' crystals, with no correction. The quench is many orders of magnitude faster than any real melt's, and the glass has no hydrogen or pores, so a deposited film may be denser or lighter. This composition may crystallise or unmix when it is really melted. In tests r²SCAN-D3 lowered the potential's resting cells by 20 to 75 meV/atom, so the potential's structures are approximate.", "check_against_measurements": "None of these values has been checked against measurements.", "atoms_in_the_cell": {"As": 8, "Ge": 25, "Te": 46}, "shows_crystalline_order": false, "formation_energy_ev_per_atom": 0.064, "r2scan_gap_ev": 0.374, "r2scan_gap_without_tail_states_ev": 0.914, "hse06_gap_ev": 0.566, "hse06_gap_without_tail_states_ev": 1.214, "relaxation": {"converged": true, "steps": 10, "energy_change_ev": -1.77, "largest_force_left_ev_per_angstrom": 0.039}, "structure_from_the_learned_potential": {"cubic_cell_side_angstrom": 13.791, "positions_angstrom": {"As": [[12.047, 11.462, 1.72], [3.574, 0.796, 4.243], [1.46, 3.352, 11.855], [8.626, 9.718, 5.39], [5.791, 9.462, 12.662], [4.687, 2.069, 0.559], [4.794, 13.356, 0.387], [4.197, 12.69, 2.751]], "Ge": [[1.864, 12.062, 2.171], [1.547, 9.134, 9.697], [7.277, 4.021, 5.423], [0.984, 12.149, 7.47], [3.341, 6.173, 10.196], [6.948, 1.952, 8.778], [13.449, 9.651, 0.627], [9.689, 9.068, 13.479], [1.535, 4.468, 0.351], [11.754, 6.432, 12.73], [4.9, 7.913, 9.386], [12.2, 6.53, 7.025], [4.982, 2.413, 3.017], [2.454, 7.886, 2.509], [7.892, 0.258, 11.705], [13.198, 5.261, 3.557], [12.836, 3.171, 11.332], [13.483, 1.36, 7.762], [10.848, 2.767, 5.354], [7.93, 10.714, 12.733], [10.403, 3.327, 8.84], [6.134, 5.266, 12.799], [13.074, 0.765, 0.067], [4.498, 4.891, 3.107], [7.423, 0.034, 5.445]], "Te": [[5.472, 3.535, 7.229], [4.6, 4.051, 10.975], [6.672, 10.17, 7.064], [8.471, 11.952, 3.999], [2.131, 0.593, 8.323], [12.783, 13.21, 6.14], [13.622, 11.073, 9.594], [9.314, 6.48, 13.697], [1.753, 11.079, 13.555], [5.78, 7.558, 6.982], [4.704, 9.406, 3.075], [2.034, 5.134, 8.219], [13.656, 6.477, 0.994], [2.589, 10.697, 5.907], [11.663, 2.978, 13.643], [11.991, 9.084, 12.101], [0.087, 0.306, 2.56], [3.886, 10.308, 9.58], [8.319, 3.462, 10.446], [6.482, 8.42, 1.221], [10.68, 10.372, 6.917], [1.649, 7.442, 11.723], [11.974, 1.065, 9.964], [7.094, 2.96, 0.152], [10.295, 9.558, 2.167], [7.594, 1.979, 3.656], [6.966, 7.791, 10.978], [11.367, 12.642, 13.271], [9.507, 4.872, 6.575], [3.863, 5.814, 0.646], [5.563, 0.363, 10.359], [1.074, 7.636, 7.484], [10.859, 4.034, 2.992], [11.921, 5.316, 10.155], [7.42, 12.864, 0.497], [0.85, 10.145, 3.762], [12.099, 7.51, 4.577], [8.721, 11.754, 10.53], [13.297, 3.56, 6.303], [6.812, 5.95, 3.724], [1.501, 2.955, 2.49], [10.531, 8.144, 8.462], [4.982, 13.439, 6.194], [1.549, 0.832, 12.486], [8.868, 0.559, 7.535], [2.636, 6.102, 4.51]]}}, "structure_relaxed_by_dft": {"cubic_cell_side_angstrom": 13.791, "positions_angstrom": {"As": [[12.231, 11.513, 1.476], [3.623, 0.669, 4.328], [1.376, 3.424, 11.736], [8.346, 9.79, 5.316], [5.833, 9.595, 12.532], [4.83, 1.918, 0.726], [4.996, 13.24, 0.518], [4.295, 12.56, 2.865]], "Ge": [[1.961, 12.042, 2.159], [1.351, 9.047, 9.7], [7.388, 4.043, 5.507], [0.919, 12.247, 7.578], [3.361, 6.174, 10.233], [6.856, 2.264, 8.928], [13.692, 9.632, 0.651], [9.72, 9.112, 13.618], [1.315, 4.143, 0.442], [11.887, 6.24, 12.808], [4.866, 7.884, 9.218], [12.089, 6.69, 7.071], [5.056, 2.287, 3.147], [2.521, 7.727, 2.549], [8.127, 0.384, 11.524], [12.891, 5.243, 3.717], [12.77, 3.127, 11.204], [13.515, 1.503, 7.622], [11.008, 2.724, 5.373], [8.003, 10.743, 12.603], [10.264, 3.339, 8.756], [6.132, 5.223, 12.896], [13.118, 0.764, 13.728], [4.604, 4.806, 3.212], [7.408, 13.758, 5.704]], "Te": [[5.399, 3.725, 7.167], [4.568, 4.031, 11.024], [6.085, 10.178, 6.575], [8.485, 12.076, 4.021], [2.141, 0.693, 8.272], [12.792, 13.235, 6.128], [13.58, 11.131, 9.7], [9.372, 6.528, 13.771], [1.791, 11.337, 13.463], [5.796, 7.354, 6.873], [4.858, 9.127, 2.944], [1.81, 4.946, 8.557], [13.687, 6.221, 1.31], [2.393, 10.57, 6.166], [11.641, 2.95, 13.541], [12.028, 9.056, 12.268], [0.008, 0.317, 2.51], [3.667, 10.226, 9.299], [8.268, 3.899, 10.373], [6.508, 8.275, 0.942], [10.307, 10.563, 6.883], [1.781, 7.553, 11.852], [12.033, 0.993, 9.867], [7.155, 2.956, 0.219], [10.356, 9.928, 2.235], [7.632, 1.908, 3.865], [6.938, 8.032, 10.75], [11.471, 12.653, 13.001], [9.643, 4.899, 6.508], [3.766, 5.476, 0.712], [5.552, 0.603, 10.467], [0.98, 7.437, 7.503], [10.828, 3.8, 2.952], [11.845, 5.253, 9.985], [7.681, 12.966, 0.332], [0.926, 10.107, 3.739], [12.08, 7.626, 4.588], [8.775, 11.721, 10.39], [13.506, 3.655, 5.975], [6.943, 5.883, 3.753], [1.543, 2.7, 2.683], [10.548, 8.383, 8.487], [4.945, 13.683, 6.487], [1.578, 0.87, 12.373], [8.782, 0.793, 7.788], [2.676, 5.819, 4.589]]}}, "run_times": ["a learned potential's quench at 0.5 K/ps in LAMMPS, 4 melts to a run, 4 runs (400 atoms): 4,160 to 6,607 s each on 4 vCPUs (AMD EPYC, Intel Xeon).", "a learned potential's quench of 6 small cells in LAMMPS (81 atoms): 274 s on 4 vCPUs (AMD EPYC).", "r²SCAN-D3 relaxation, 6 runs (79 to 81 atoms): 197 to 594 s each on 16 vCPUs (AMD EPYC, Intel Xeon).", "r²SCAN-D3 single point, 6 runs (79 to 81 atoms): 8 to 18 s each on 16 vCPUs (AMD EPYC, Intel Xeon).", "HSE06 single point, 6 runs (79 to 81 atoms): 29 to 59 s each on 16 vCPUs (AMD EPYC)."]}